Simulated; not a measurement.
{"series": "Sn clusters on TiN(111), with a full layer of NH in the places of the next N", "what_changes": "the number of atoms", "about": "These values are gathered from the members' own records, and the series may have further members that aren't given here. A pair of members is compared in the methods that have both. The methods disagree on it if two put it in opposite orders, each by more than any stated margin, and it's otherwise too close to tell if one is within that margin. Signs are counted likewise. A percentage is null where the mean size is within the margin. Agreement between methods doesn't show that they're right.", "quantities": [{"quantity": "heaped less flat, for the whole cluster (positive if flat is lower), in eV", "methods_and_checks": ["Slab DFT in our DFT code, on the lowest flat and heaped clusters that a search with learned potentials and DFT found. Each semilocal method relaxed those, and any hybrid's or VASP's values are single points. A positive binding is a gain. One that breaks or much stretches a bond of the slab counts as reacted, and is used only where no other was found, or where most clusters react. A cluster is heaped if an atom sits on top of others, or stands over 1.2 Å above one and clearly further from the slab, so an upright one counts. Any other is called flat, and can be tilted, puckered or even three-dimensional. Either may be a saddle. This method missed our own marks against measurements. In r²SCAN+rVV10, dimers' binding on metals had a median error of 47% (0.09 eV; always guessing the measured median gives 34%), too strong in 6 of 14, with the right sign in 10 of 11 changes over 0.1 eV. Lone atoms' binding, nearly all on metals, had a median error of 26% (0.53 eV; always guessing the measured median gives 15%), too strong in 21 of 26, with the right sign in 48 of 62 changes over 0.1 eV. Whether the flat cluster of six is the lower gave the observed wetting in 50 of 59 pairs, and wrongly said 'wets' in 9 and 'does not wet' in 0, while guessing that metals alone are wetted gets 50. No nitride, silica or passivated face was among these. The search can miss a form's lowest cluster, and the slab, its mesh or a sheet's cell can be too small. A search of twice the effort from another seed, on 25 random pairs whose surface mostly stays intact, ended over 0.1 eV lower for 8 of 129 structures and as much higher for 1 (by at most 1.2 eV, or 11% of that one's binding against free atoms). It found 6 forms that the first hadn't, and missed 3. With a denser mesh (and a metal one layer thicker) or a wider sheet, the binding per atom of 12 clusters of four against free atoms moved by at most 0.09 eV (2%). Heaped less flat moved by at most 0.11 eV (10% of its mean size), but for one case whose new search missed the lowest heap, by 2.0 eV."], "members": [{"member": "2 atoms", "note": "Its own record lists doubts.", "r²SCAN+rVV10": 0.58, "RPBE": 0.26, "PBEsol": 0.98}, {"member": "3 atoms", "note": "Its own record lists doubts.", "r²SCAN+rVV10": 0.17, "RPBE": 0.0, "PBEsol": 0.07}], "agreement": {"margin": 0.05, "all methods": {"on_each_member's_sign": {"agree": 1, "disagree": 0, "too_close_to_tell": 1}, "on_each_pair's_order": {"agree": 1, "disagree": 0}}, "RPBE against r²SCAN+rVV10": {"on_each_member's_sign": {"agree": 1, "disagree": 0, "too_close_to_tell": 1}, "on_each_pair's_order": {"agree": 1, "disagree": 0}, "mean_difference": -0.245, "mean_absolute_difference_as_percent_of_the_mean_size": 65.3, "mean_absolute_difference_in_changes_between_members_as_percent_of_their_mean_size": 36.6}, "PBEsol against r²SCAN+rVV10": {"on_each_member's_sign": {"agree": 2, "disagree": 0}, "on_each_pair's_order": {"agree": 1, "disagree": 0}, "mean_difference": 0.15, "mean_absolute_difference_as_percent_of_the_mean_size": 66.7, "mean_absolute_difference_in_changes_between_members_as_percent_of_their_mean_size": 122.0}}}, {"quantity": "binding of the last atom, against a lone adatom, in eV", "methods_and_checks": ["Slab DFT in our DFT code, on the lowest flat and heaped clusters that a search with learned potentials and DFT found. Each semilocal method relaxed those, and any hybrid's or VASP's values are single points. A positive binding is a gain. One that breaks or much stretches a bond of the slab counts as reacted, and is used only where no other was found, or where most clusters react. A cluster is heaped if an atom sits on top of others, or stands over 1.2 Å above one and clearly further from the slab, so an upright one counts. Any other is called flat, and can be tilted, puckered or even three-dimensional. Either may be a saddle. This method missed our own marks against measurements. In r²SCAN+rVV10, dimers' binding on metals had a median error of 47% (0.09 eV; always guessing the measured median gives 34%), too strong in 6 of 14, with the right sign in 10 of 11 changes over 0.1 eV. Lone atoms' binding, nearly all on metals, had a median error of 26% (0.53 eV; always guessing the measured median gives 15%), too strong in 21 of 26, with the right sign in 48 of 62 changes over 0.1 eV. Whether the flat cluster of six is the lower gave the observed wetting in 50 of 59 pairs, and wrongly said 'wets' in 9 and 'does not wet' in 0, while guessing that metals alone are wetted gets 50. No nitride, silica or passivated face was among these. The search can miss a form's lowest cluster, and the slab, its mesh or a sheet's cell can be too small. A search of twice the effort from another seed, on 25 random pairs whose surface mostly stays intact, ended over 0.1 eV lower for 8 of 129 structures and as much higher for 1 (by at most 1.2 eV, or 11% of that one's binding against free atoms). It found 6 forms that the first hadn't, and missed 3. With a denser mesh (and a metal one layer thicker) or a wider sheet, the binding per atom of 12 clusters of four against free atoms moved by at most 0.09 eV (2%). Heaped less flat moved by at most 0.11 eV (10% of its mean size), but for one case whose new search missed the lowest heap, by 2.0 eV."], "members": [{"member": "2 atoms", "note": "Its own record lists doubts.", "r²SCAN+rVV10": -0.55, "RPBE": -0.52, "PBEsol": -0.55}, {"member": "4 atoms", "note": "Its own record lists doubts.", "r²SCAN+rVV10": 1.15, "RPBE": 1.41, "PBEsol": 1.07}], "agreement": {"margin": 0.05, "all methods": {"on_each_member's_sign": {"agree": 2, "disagree": 0}, "on_each_pair's_order": {"agree": 1, "disagree": 0}}, "RPBE against r²SCAN+rVV10": {"on_each_member's_sign": {"agree": 2, "disagree": 0}, "on_each_pair's_order": {"agree": 1, "disagree": 0}, "mean_difference": 0.145, "mean_absolute_difference_as_percent_of_the_mean_size": 17.1, "mean_absolute_difference_in_changes_between_members_as_percent_of_their_mean_size": 13.5}, "PBEsol against r²SCAN+rVV10": {"on_each_member's_sign": {"agree": 2, "disagree": 0}, "on_each_pair's_order": {"agree": 1, "disagree": 0}, "mean_difference": -0.04, "mean_absolute_difference_as_percent_of_the_mean_size": 4.7, "mean_absolute_difference_in_changes_between_members_as_percent_of_their_mean_size": 4.7}}}]}